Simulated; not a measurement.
{"material": "F-43m GaP(110) on I4₁/amd BaCu₂O₂(001)", "family": "junctions of semiconductors and insulators", "design": {"substrate": "BaCu2O2", "film": "GaP", "fit": 1}, "method": "One abrupt interface between two stoichiometric slabs in vacuum, at 0 K, with the film strained to the substrate. Indices are on the axes of each space group's standard setting. Each crystal was relaxed beforehand in r²SCAN+rVV10 in VASP. The learned potential PET-MAD ranked its faces and endings, and with D3 chose the arrangement, and but for magnetic metals and some other magnets set the film's thinning and inner displacements and each slab's far face, which DFT holds as they are. r²SCAN+rVV10 in our DFT code (PAW, 480 eV, dipole correction) relaxed up to 6 Å on each side of the interface, and the same atoms of each slab alone, for up to three pairs of endings. The values are those of the pair with the highest work of separation less the cost of its two cuts, which is the potential's less what the bare slabs gain in DFT. Band edges are those of the unstrained bulk crystals in HSE06, plus any spin–orbit shift from r²SCAN in VASP, lined up by the atoms' potentials in each slab's middle, and followed to the interface along any field there.", "check_against_measurements": {"summary": "The valence offsets were compared with published measurements on 103 pairs, whatever face was measured, and the conduction offsets on 40, many of them derived from measured gaps. They were 0.91 and 0.93 eV off (root mean square). Half of the valence offsets were within 0.38 eV, but 19 missed by over 1 eV, and the worst by 3.9 eV. Sorted afterwards, those with a face that is said to be made neutral by a partly filled plane, or with a warning of a field, did no better than predicting no change, and those with a gap of over 6 eV were about 1.2 eV off. The work and the dipole are unchecked. About a fifth of the library was added after this comparison: most of its magnets, ordered alloys and semimetals, every crystal of over 24 atoms, and those with Pr, Nd or a noble gas.", "properties": {"valence offset": {"bar": "missed, with a mean error in a change of 0.92 eV, against a bar of 0.35 and 1.76 for predicting no change", "least_change_taken_as_resolved": "0.95 eV"}, "conduction offset": {"bar": "missed, with a mean error in a change of 0.70 eV, against a bar of 0.35 and 1.42 for predicting no change", "least_change_taken_as_resolved": "0.95 eV"}}}, "known_limit": "Our DFT code often warns that a k-mesh, which is shifted off Γ, lacks the crystal's symmetry. For 107 bulk crystals with that warning, the HSE06 gaps were within 0.1 eV of VASP's. Its effect on the slabs is untested.", "warnings": ["Nothing tests how far the two crystals would react in time, or whether this interface could be grown. Other faces, endings or oxygen contents can give very different values."], "caution": "Some of these results are doubtful; see the notes after them.", "substrate": {"formula": "BaCu2O2", "space_group": "I4_1/amd", "lattice_lengths_A": [5.693, 5.693, 10.027], "face": "(001)", "cells_in_the_ending": 1, "outer_planes_before_relaxing": "Cu, BaO₂ at 1.3 Å, Cu₂ at 2.5 Å (the cut goes through a plane of Cu₂, and leaves it partly filled, with Cu)", "on_the_relaxed_bare_face": "each element's outermost atom lies at a depth of 0.0 Å for Ba, 0.0 Å for O and 0.0 Å for Cu", "hse06_gap_eV": 2.58, "r2scan_rvv10_gap_without_spin_orbit_coupling_eV": 1.58, "spin_orbit_coupling_included": true, "bare_ionisation_energy_eV": 4.2, "bare_electron_affinity_eV": 1.62}, "film": {"formula": "GaP", "space_group": "F-43m", "lattice_lengths_A": [5.434, 5.434, 5.434], "face": "(110)", "cells_in_the_ending": 1, "outer_planes_before_relaxing": "GaP, GaP at 1.9 Å", "on_the_relaxed_bare_face": "each element's outermost atom lies at a depth of 0.0 Å for P and 0.6 Å for Ga", "note": "The lattice lengths are the unstrained crystal's, and the bare levels the strained film's.", "hse06_gap_eV": 2.21, "r2scan_rvv10_gap_without_spin_orbit_coupling_eV": 1.79, "spin_orbit_coupling_included": true, "bare_ionisation_energy_eV": 5.8, "bare_electron_affinity_eV": 3.59}, "fit": "3 cells of GaP(110) on 2 of BaCu₂O₂(001), with [001] along [100], in 64.8 Å² and 140 atoms; the film is strained by +4.8% and −1.2% in the plane and −1.3% along its normal", "values": {"valence_offset_eV": -0.14, "conduction_offset_eV": -0.51, "work_of_separation_J_per_m2": 1.09, "shortest_distance_across_A": 1.89, "interface_dipole_eV": 1.46, "alignment": "between types I and II, as the two valence edges are nearly level"}, "standard_errors": {}, "definitions": {"valence_offset_eV": "The film's valence edge less the substrate's.", "conduction_offset_eV": "The film's conduction edge less the substrate's.", "work_of_separation_J_per_m2": "The energy to part the interface into two relaxed slabs, with the film still strained.", "shortest_distance_across_A": "The shortest distance between an atom of the substrate and one of the film.", "interface_dipole_eV": "How far joining raises the film's levels against the substrate's, from where a common vacuum level puts them."}, "search": ["the learned potential PET-MAD, with D3's dispersion, relaxed 32 placings, and has a work of separation of 1.11 J/m² for this one", "BaCu₂O₂ ends, before relaxing and in one cell of its face, in Cu, BaO₂ at 1.3 Å, Cu₂ at 2.5 Å (the cut goes through a plane of Cu₂, and leaves it partly filled, with Cu)", "GaP ends, before relaxing and in one cell of its face, in GaP, GaP at 1.9 Å"], "other_endings": [], "bonding": "shortest distance across 1.89 Å (Ga–O, the film's atom first); contacts within 1.17 times their covalent radii and 0.7 Å of both atoms' shortest: Ga–O 1.5 per nm² at 1.89 Å, P–Cu 3.1 per nm² at 2.23–2.29 Å, Ga–Cu 3.1 per nm² at 2.44–2.79 Å, P–Ba 1.5 per nm² at 3.20 Å", "structure": {"cell_A": [[5.693, 0.0, 0.0], [0.0, 11.385, 0.0], [0.0, 0.0, 51.2]], "symbols": "Cu O Ba O Cu Cu O Ba O Cu Cu O Ba O Cu Cu O Ba O Cu Cu O Ba O Cu Cu O Ba O Cu Cu O Ba O Cu Cu O Ba O Cu Cu O Ba O Cu Cu O Ba O Cu Cu O Ba O Cu Cu O Ba O Cu Cu O Ba O Cu Cu O Ba O Cu Cu O Ba O Cu Cu O Ba O Cu Ga P Ga P Ga P Ga P Ga P Ga P Ga P Ga P Ga P Ga P Ga P Ga P Ga P Ga P Ga P Ga P Ga P Ga P Ga P Ga P Ga P Ga P Ga P Ga P Ga P Ga P Ga P Ga P Ga P Ga P", "substrate_atoms": 80, "positions_from_the_learned_potential_A": [[5.68, 1.82, 6.96], [5.66, 0.02, 6.93], [2.85, 11.32, 6.9], [2.84, 2.89, 7.31], [4.2, 2.9, 8.51], [1.48, 2.89, 8.51], [5.69, 2.95, 9.57], [5.69, 0.01, 9.54], [2.84, 5.7, 9.62], [2.84, 4.25, 10.76], [2.85, 1.44, 10.77], [2.85, 2.85, 11.97], [0.0, 2.85, 12.08], [5.69, 5.69, 12.18], [1.42, 0.0, 13.33], [4.27, 0.0, 13.33], [2.85, 0.0, 14.48], [2.85, 2.85, 14.58], [5.69, 2.85, 14.69], [0.0, 1.42, 15.84], [0.0, 4.27, 15.84], [0.0, 0.0, 16.99], [2.85, 0.0, 17.09], [2.85, 2.85, 17.19], [4.27, 2.85, 18.34], [1.42, 2.85, 18.34], [0.0, 2.85, 19.49], [0.0, 0.0, 19.6], [2.85, 5.69, 19.7], [2.78, 4.29, 20.88], [2.78, 1.43, 20.84], [2.73, 2.84, 22.0], [5.55, 2.8, 22.1], [5.59, 5.84, 22.05], [1.36, 0.03, 23.29], [4.17, 11.37, 23.33], [2.74, 0.22, 24.4], [2.61, 2.97, 24.71], [0.17, 3.58, 24.36], [5.31, 5.04, 25.28], [5.68, 7.51, 6.96], [5.66, 5.71, 6.93], [2.85, 5.62, 6.9], [2.84, 8.58, 7.31], [4.2, 8.59, 8.51], [1.48, 8.59, 8.51], [5.69, 8.65, 9.57], [5.69, 5.7, 9.54], [2.84, 0.01, 9.62], [2.84, 9.94, 10.76], [2.85, 7.14, 10.77], [2.85, 8.54, 11.97], [0.0, 8.54, 12.08], [5.69, 11.39, 12.18], [1.42, 5.69, 13.33], [4.27, 5.69, 13.33], [2.85, 5.69, 14.48], [2.85, 8.54, 14.58], [5.69, 8.54, 14.69], [0.0, 7.12, 15.84], [0.0, 9.96, 15.84], [0.0, 5.69, 16.99], [2.85, 5.69, 17.09], [2.85, 8.54, 17.19], [4.27, 8.54, 18.34], [1.42, 8.54, 18.34], [0.0, 8.54, 19.49], [0.0, 5.69, 19.6], [2.85, 11.39, 19.7], [2.89, 9.97, 20.87], [2.89, 7.11, 20.89], [2.95, 8.55, 22.04], [0.13, 8.53, 22.17], [5.6, 11.29, 22.19], [1.34, 5.69, 23.14], [4.1, 5.71, 23.07], [2.75, 5.68, 24.27], [3.09, 8.27, 24.76], [0.67, 8.56, 25.15], [0.04, 10.49, 25.13], [2.96, 2.5, 43.7], [1.79, 0.6, 44.3], [0.49, 0.6, 42.31], [4.77, 2.5, 42.24], [3.33, 2.5, 40.33], [1.9, 0.61, 40.36], [0.49, 0.61, 38.45], [4.76, 2.5, 38.45], [3.34, 2.5, 36.56], [1.92, 0.61, 36.56], [0.49, 0.61, 34.66], [4.76, 2.5, 34.66], [3.34, 2.5, 32.76], [1.92, 0.61, 32.76], [0.46, 0.6, 30.93], [4.78, 2.51, 30.92], [3.37, 2.47, 29.06], [1.93, 0.61, 29.05], [0.21, 0.6, 27.53], [4.69, 2.48, 27.13], [2.96, 6.29, 43.7], [1.79, 4.39, 44.3], [0.49, 4.4, 42.31], [4.77, 6.3, 42.24], [3.33, 6.3, 40.33], [1.9, 4.4, 40.36], [0.49, 4.4, 38.45], [4.76, 6.3, 38.45], [3.34, 6.3, 36.56], [1.92, 4.4, 36.56], [0.49, 4.4, 34.66], [4.76, 6.3, 34.66], [3.34, 6.3, 32.76], [1.92, 4.4, 32.76], [0.49, 4.42, 30.9], [4.75, 6.31, 30.83], [3.33, 6.32, 28.91], [1.98, 4.39, 29.02], [0.22, 4.37, 27.56], [4.76, 6.3, 27.0], [2.96, 10.09, 43.7], [1.79, 8.19, 44.3], [0.49, 8.19, 42.31], [4.77, 10.09, 42.24], [3.33, 10.09, 40.33], [1.9, 8.2, 40.36], [0.49, 8.2, 38.45], [4.76, 10.09, 38.45], [3.34, 10.09, 36.56], [1.92, 8.2, 36.56], [0.49, 8.2, 34.66], [4.76, 10.09, 34.66], [3.34, 10.09, 32.76], [1.92, 8.2, 32.76], [0.52, 8.19, 30.82], [4.76, 10.07, 30.87], [3.29, 10.09, 29.02], [1.91, 8.2, 28.83], [0.32, 8.26, 27.0], [4.64, 10.14, 27.09]], "relaxed_positions_A": [[5.68, 1.82, 6.96], [5.66, 0.02, 6.93], [2.85, 11.32, 6.9], [2.84, 2.89, 7.31], [4.2, 2.9, 8.51], [1.48, 2.89, 8.51], [5.69, 2.95, 9.57], [5.69, 0.01, 9.54], [2.84, 5.7, 9.62], [2.84, 4.25, 10.76], [2.85, 1.44, 10.77], [2.85, 2.85, 11.97], [0.0, 2.85, 12.08], [5.69, 5.69, 12.18], [1.42, 0.0, 13.33], [4.27, 0.0, 13.33], [2.85, 0.0, 14.48], [2.85, 2.85, 14.58], [5.69, 2.85, 14.69], [0.0, 1.42, 15.84], [0.0, 4.27, 15.84], [0.0, 0.0, 16.99], [2.85, 0.0, 17.09], [2.85, 2.85, 17.19], [4.27, 2.85, 18.34], [1.42, 2.85, 18.34], [0.0, 2.85, 19.49], [0.0, 0.0, 19.6], [2.85, 5.69, 19.7], [2.8, 4.28, 20.88], [2.8, 1.43, 20.84], [2.75, 2.84, 22.0], [5.58, 2.82, 22.11], [5.58, 5.82, 22.07], [1.38, 0.01, 23.3], [4.21, 11.36, 23.33], [2.77, 0.17, 24.4], [2.65, 2.95, 24.67], [0.18, 3.51, 24.44], [5.33, 5.06, 25.22], [5.68, 7.51, 6.96], [5.66, 5.71, 6.93], [2.85, 5.62, 6.9], [2.84, 8.58, 7.31], [4.2, 8.59, 8.51], [1.48, 8.59, 8.51], [5.69, 8.65, 9.57], [5.69, 5.7, 9.54], [2.84, 0.01, 9.62], [2.84, 9.94, 10.76], [2.85, 7.14, 10.77], [2.85, 8.54, 11.97], [0.0, 8.54, 12.08], [5.69, 11.39, 12.18], [1.42, 5.69, 13.33], [4.27, 5.69, 13.33], [2.85, 5.69, 14.48], [2.85, 8.54, 14.58], [5.69, 8.54, 14.69], [0.0, 7.12, 15.84], [0.0, 9.96, 15.84], [0.0, 5.69, 16.99], [2.85, 5.69, 17.09], [2.85, 8.54, 17.19], [4.27, 8.54, 18.34], [1.42, 8.54, 18.34], [0.0, 8.54, 19.49], [0.0, 5.69, 19.6], [2.85, 11.39, 19.7], [2.89, 9.97, 20.87], [2.89, 7.11, 20.88], [2.95, 8.55, 22.03], [0.13, 8.53, 22.14], [5.63, 11.31, 22.2], [1.32, 5.71, 23.18], [4.1, 5.71, 23.1], [2.74, 5.69, 24.29], [3.09, 8.3, 24.72], [0.68, 8.59, 25.2], [0.08, 10.5, 25.14], [2.93, 2.5, 43.71], [1.77, 0.6, 44.31], [0.47, 0.61, 42.32], [4.75, 2.5, 42.24], [3.3, 2.51, 40.33], [1.87, 0.61, 40.37], [0.47, 0.61, 38.46], [4.74, 2.51, 38.46], [3.32, 2.51, 36.56], [1.89, 0.61, 36.56], [0.47, 0.61, 34.67], [4.74, 2.51, 34.67], [3.32, 2.51, 32.77], [1.89, 0.61, 32.77], [0.44, 0.6, 30.92], [4.75, 2.52, 30.93], [3.34, 2.48, 29.05], [1.89, 0.61, 29.04], [0.17, 0.59, 27.5], [4.64, 2.47, 27.13], [2.93, 6.3, 43.71], [1.77, 4.4, 44.31], [0.47, 4.4, 42.32], [4.75, 6.3, 42.24], [3.3, 6.3, 40.33], [1.87, 4.4, 40.37], [0.47, 4.41, 38.46], [4.74, 6.3, 38.46], [3.32, 6.3, 36.56], [1.89, 4.41, 36.56], [0.47, 4.41, 34.67], [4.74, 6.3, 34.67], [3.32, 6.3, 32.77], [1.89, 4.41, 32.77], [0.47, 4.43, 30.88], [4.72, 6.32, 30.83], [3.32, 6.31, 28.88], [1.95, 4.39, 29.0], [0.2, 4.36, 27.49], [4.74, 6.31, 26.98], [2.93, 10.09, 43.71], [1.77, 8.19, 44.31], [0.47, 8.2, 42.32], [4.75, 10.09, 42.24], [3.3, 10.1, 40.33], [1.87, 8.2, 40.37], [0.47, 8.2, 38.46], [4.74, 10.1, 38.46], [3.32, 10.1, 36.56], [1.89, 8.2, 36.56], [0.47, 8.2, 34.67], [4.74, 10.1, 34.67], [3.32, 10.1, 32.77], [1.89, 8.2, 32.77], [0.5, 8.19, 30.82], [4.74, 10.08, 30.88], [3.27, 10.1, 29.02], [1.89, 8.2, 28.85], [0.31, 8.27, 27.02], [4.6, 10.13, 27.07]], "largest_force_eV_per_A": 0.032}, "notes_on_the_results": {"warnings": ["BaCu₂O₂'s bare levels, and so the dipole, are those of its partly filled plane, and may be far from a real surface's. So may the line-up, where the crystals hardly bond.", "Alone, the slab of BaCu₂O₂ has rearranged, moving an atom of Cu by 1.2 Å. Its bare levels are that slab's, and the work is measured against it."]}, "run_times": ["structure search with the learned potential PET-MAD and D3 (140 atoms): 340 s on 16 vCPUs (AMD EPYC).", "r²SCAN+rVV10 potentials and edges of a bulk crystal in our DFT code, 2 runs (2 to 10 atoms): 3 to 6 s each on 16 vCPUs (AMD EPYC).", "HSE06 band edges of a bulk crystal in our DFT code, 2 runs (2 to 10 atoms): 7 to 8 s each on 16 vCPUs (AMD EPYC, Intel Xeon).", "r²SCAN+rVV10 relaxation of a slab in our DFT code, 3 runs (60 to 140 atoms): 46 to 763 s each on 16 vCPUs (Intel Xeon).", "r²SCAN+rVV10 single point of a slab in our DFT code, 3 runs (60 to 140 atoms): 33 to 179 s each on 16 vCPUs (Intel Xeon)."]}